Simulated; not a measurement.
{"step": "SiHF3* → SiHF2* + F*", "face": "tetragonal MoSi₂(112)", "method": "r²SCAN+rVV10 single points in two plane-wave PAW programs, our DFT code and VASP 6.6.1 (at 600 eV, mostly on its GW or hard potentials, with real-space projectors and from a rough start in RPBE), on a saddle and the minima on its two sides, as rev-vdW-DF2 made them from a learned potential's path. They share the slab of 84 atoms, the k-mesh and the smearing. Both values are without spin, so that they can be compared. rev-vdW-DF2 found no moment at the saddle, though r²SCAN may have a lower, magnetic state. The minima needn't be the lowest states of the reactants and products, and a star marks what is adsorbed. This tests the programs, and says nothing of the functional's own error.", "bonded": {"before": "no bond to the slab", "top": "F to 1 Si; Si to 1 Si", "after": "F to 1 Si; Si to 1 Si"}, "top_above_the_minimum_before_it_eV": {"our DFT code": 0.756, "VASP": 0.768, "difference": "0.012 eV, 1.6% of their mean size"}, "top_above_the_minimum_after_it_eV": {"our DFT code": 0.879, "VASP": 0.9, "difference": "0.021 eV, 2.4% of their mean size"}, "run_times": ["r²SCAN+rVV10 single point on a slab in our DFT code, with a search for lower electronic states, 3 runs (89 atoms): 101 to 151 s each on 16 vCPUs (AMD EPYC)."]}